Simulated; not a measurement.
{"formula": "Ca3In2Sn4", "space_group": "C2/m", "property": "plasma frequency and Fermi velocity", "method": {"name": "r²SCAN", "program": "The DFT code and BoltzTraP2 26.3.1", "known_error": "In our tests on 28 metals, its plasma frequencies missed the measured ones by 13% in the median and were mostly too high, most of all in the magnets Fe and FeSn, at 1.7 and 2.6 times the measured."}, "notes": ["BoltzTraP2 interpolated the bands from 5056 irreducible k-points. The sums over the Fermi surface are at 300 K, without spin–orbit coupling. The plasma frequency is Drude's, unscreened. All electrons are taken to have one mean free path λ, which isn't calculated. Correlations that make electrons heavier are left out."], "structure": {"cell": {"a": 13.016, "b": 4.501, "c": 9.708, "beta": 112.66}, "sites": [["Ca", "2a", 0, 0, 0], ["Ca", "4i", 0.3807, 0, 0.3125], ["In", "4i", 0.2987, 0, 0.6555], ["Sn", "4i", 0.0776, 0, 0.3859], ["Sn", "4i", 0.3046, 0, 0.9602]], "relaxed_in": "r²SCAN", "starting_structure": "a guess, made by putting other elements into a structure that a learned potential had relaxed, and scaling its cell"}, "values": {"plasma_frequency_eV": 2.21, "rms_fermi_velocity_1e5_m_per_s": 5.67, "resistivity_times_mean_free_path_1e-16_ohm_m2": 61.4, "lowest_plasma_frequency_eV": 1.11, "highest_plasma_frequency_eV": 3.08, "resistivity_times_mean_free_path_along_best_axis_1e-16_ohm_m2": 35.4, "resistivity_times_mean_free_path_along_worst_axis_1e-16_ohm_m2": 188}, "ground_state": {"method": "r²SCAN", "program": "dft", "energy_above_hull_meV_per_atom": 70, "magnetic_order": "none"}, "notes_on_the_results": {"notes": ["The plasma frequency is 3.08 eV at 20° from c, 1.98 along b and 1.11 at 20° from the normal to the bc plane, with a root mean square of 2.21. On their own k-mesh, these sums have 0.17 states per eV and atom at the Fermi level.", "The resistivity times λ is 35.4 × 10⁻¹⁶ Ω m² at 17° from [10−1], 65.3 along b and 188 along [101], with a harmonic mean of 61.4."]}, "run_times": {"this_property": ["r²SCAN single point with band energies, 10 runs (9 atoms, 189 k-points): from 10 s (bands at 85 k-points) to 82 s (bands at 2,528 k-points) on 16 vCPUs (AMD EPYC), summing to 5.6 min.", "BoltzTraP2, band interpolation and Boltzmann transport, 4 runs (9 atoms, 4 bands): from 2 s (85 irreducible k-points) to 16 s (1,690 irreducible k-points) on 4 vCPUs (Intel Xeon), summing to 23 s.", "BoltzTraP2, band interpolation and Boltzmann transport (9 atoms, 4 bands, 5,056 irreducible k-points): 2.0 min on 32 vCPUs (AMD EPYC).", "Together these used 2.6 vCPU-hours."]}}